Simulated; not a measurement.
{"material": "P-4m2 CdZnTe₂(100) [zincblende (110)] on P-43m Cu₃NbSe₄(110)", "family": "junctions of semiconductors and insulators", "design": {"substrate": "Cu3NbSe4", "film": "CdZnTe2", "fit": 1}, "method": "One abrupt interface between two stoichiometric slabs in vacuum, at 0 K, with the film strained to the substrate. Indices are on the axes of each space group's standard setting. Each crystal was relaxed beforehand in r²SCAN+rVV10 in VASP. The learned potential PET-MAD ranked its faces and endings, and with D3 chose the arrangement, and but for magnetic metals and some other magnets set the film's thinning and inner displacements and each slab's far face, which DFT holds as they are. r²SCAN+rVV10 in our DFT code (PAW, 480 eV, dipole correction) relaxed up to 6 Å on each side of the interface, and the same atoms of each slab alone, for up to three pairs of endings. The values are those of the pair with the highest work of separation less the cost of its two cuts, which is the potential's less what the bare slabs gain in DFT. Band edges are those of the unstrained bulk crystals in HSE06, plus any spin–orbit shift from r²SCAN in VASP, lined up by the atoms' potentials in each slab's middle, and followed to the interface along any field there.", "check_against_measurements": {"summary": "The valence offsets were compared with published measurements on 103 pairs, whatever face was measured, and the conduction offsets on 40, many of them derived from measured gaps. They were 0.91 and 0.93 eV off (root mean square). Half of the valence offsets were within 0.38 eV, but 19 missed by over 1 eV, and the worst by 3.9 eV. Sorted afterwards, those with a face that is said to be made neutral by a partly filled plane, or with a warning of a field, did no better than predicting no change, and those with a gap of over 6 eV were about 1.2 eV off. The work and the dipole are unchecked. About a fifth of the library was added after this comparison: most of its magnets, ordered alloys and semimetals, every crystal of over 24 atoms, and those with Pr, Nd or a noble gas.", "properties": {"valence offset": {"bar": "missed, with a mean error in a change of 0.92 eV, against a bar of 0.35 and 1.76 for predicting no change", "least_change_taken_as_resolved": "0.95 eV"}, "conduction offset": {"bar": "missed, with a mean error in a change of 0.70 eV, against a bar of 0.35 and 1.42 for predicting no change", "least_change_taken_as_resolved": "0.95 eV"}}}, "warnings": ["Under this face, CdZnTe₂'s ordered cell has planes with unlike shares of Cd and Zn, where a random alloy's are alike. So its bare levels and the values belong to this ordering and ending, and needn't be the alloy's.", "CdZnTe₂ is a small ordered cell, which stands for a crystal whose mixed atoms are usually disordered. Its gap and band edges may differ from a random one's by a few tenths of an eV.", "Nothing tests how far the two crystals would react in time, or whether this interface could be grown. Other faces, endings or oxygen contents can give very different values."], "caution": "Some of these results are doubtful; see the notes after them.", "substrate": {"formula": "Cu3NbSe4", "space_group": "P-43m", "lattice_lengths_A": [5.622, 5.622, 5.622], "face": "(110)", "cells_in_the_ending": 1, "outer_planes_before_relaxing": "CuSe, CuNbSe₂ at 2.0 Å (the cut goes through a plane of Cu₂Se₂, and leaves it partly filled, with CuSe)", "on_the_relaxed_bare_face": "each element's outermost atom lies at a depth of 0.0 Å for Se, 0.5 Å for Cu and 1.9 Å for Nb", "hse06_gap_eV": 2.15, "r2scan_rvv10_gap_without_spin_orbit_coupling_eV": 1.51, "spin_orbit_coupling_included": true, "bare_ionisation_energy_eV": 6.29, "bare_electron_affinity_eV": 4.14}, "film": {"formula": "CdZnTe2", "space_group": "P-4m2", "lattice_lengths_A": [4.431, 4.431, 6.381], "face": "(100)", "cells_in_the_ending": 1, "outer_planes_before_relaxing": "ZnTe, CdTe at 2.2 Å", "on_the_relaxed_bare_face": "each element's outermost atom lies at a depth of 0.0 Å for Te, 0.8 Å for Zn and 2.3 Å for Cd", "note": "The lattice lengths are the unstrained crystal's, and the bare levels the strained film's.", "hse06_gap_eV": 1.53, "r2scan_rvv10_gap_without_spin_orbit_coupling_eV": 1.36, "spin_orbit_coupling_included": true, "bare_ionisation_energy_eV": 5.45, "bare_electron_affinity_eV": 3.92}, "fit": "3 cells of CdZnTe₂(100) on 2 of Cu₃NbSe₄(110), with [011] along [1-10], in 89.4 Å² and 156 atoms; the film is strained by +3.6% and +1.8% in the plane and −1.7% along its normal", "values": {"valence_offset_eV": 0.33, "conduction_offset_eV": -0.28, "work_of_separation_J_per_m2": 0.51, "shortest_distance_across_A": 2.45, "interface_dipole_eV": -0.51, "alignment": "straddling (type I), with the lower conduction edge in CdZnTe₂ and the higher valence edge in CdZnTe₂"}, "standard_errors": {}, "definitions": {"valence_offset_eV": "The film's valence edge less the substrate's.", "conduction_offset_eV": "The film's conduction edge less the substrate's.", "work_of_separation_J_per_m2": "The energy to part the interface into two relaxed slabs, with the film still strained.", "shortest_distance_across_A": "The shortest distance between an atom of the substrate and one of the film.", "interface_dipole_eV": "How far joining raises the film's levels against the substrate's, from where a common vacuum level puts them."}, "search": ["the learned potential PET-MAD, with D3's dispersion, relaxed 64 placings of 2 pairs of endings, and has a work of separation of 0.53 J/m² for this one", "Cu₃NbSe₄ ends, before relaxing and in one cell of its face, in CuSe, CuNbSe₂ at 2.0 Å (the cut goes through a plane of Cu₂Se₂, and leaves it partly filled, with CuSe)", "CdZnTe₂ ends, before relaxing and in one cell of its face, in ZnTe, CdTe at 2.2 Å", "CdZnTe₂'s indices are on its ordered cell's axes, and its (100) is the (110) face of its parent zincblende"], "other_endings": ["in the same DFT with CdZnTe₂ ending in CdTe, ZnTe at 2.2 Å, which ranks 0.03 J/m² behind: valence offset +0.27 eV, conduction offset −0.35 eV, dipole −0.69 eV and work of separation 0.48 J/m², with a bare ionisation energy of 5.33 eV for CdZnTe₂ and Te–Cu nearest across (its joined cell's furthest atom, of Se, moved 0.94 Å; less sure, for a rearranged bare slab)"], "bonding": "shortest distance across 2.45 Å (Zn–Se, the film's atom first); contacts within 1.17 times their covalent radii and 0.7 Å of both atoms' shortest: Zn–Se 2.2 per nm² at 2.45–2.69 Å, Te–Cu 2.2 per nm² at 2.48–2.49 Å", "structure": {"cell_A": [[0.0, 7.951, 0.0], [-11.245, 0.0, 0.0], [0.0, 0.0, 60.48]], "symbols": "Se Cu Cu Nb Se Se Se Cu Cu Se Cu Nb Se Se Se Cu Cu Se Cu Nb Se Se Se Cu Cu Se Cu Nb Se Se Se Cu Cu Se Cu Nb Se Se Se Cu Cu Se Cu Nb Se Se Cu Se Se Cu Cu Nb Se Se Se Cu Cu Se Cu Nb Se Se Se Cu Cu Se Cu Nb Se Se Se Cu Cu Se Cu Nb Se Se Se Cu Cu Se Cu Nb Se Se Se Cu Cu Se Cu Nb Se Se Cu Se Cd Te Zn Te Cd Te Zn Te Cd Te Zn Te Cd Te Zn Te Cd Te Zn Te Cd Te Zn Te Cd Te Zn Te Cd Te Zn Te Cd Te Zn Te Cd Te Zn Te Cd Te Zn Te Cd Te Zn Te Cd Te Zn Te Cd Te Zn Te Cd Te Zn Te", "substrate_atoms": 96, "positions_from_the_learned_potential_A": [[-1.33, 0.24, 7.56], [-2.57, 2.12, 8.06], [-5.62, 0.03, 9.58], [-2.81, 7.94, 9.53], [-4.24, 2.06, 9.67], [-4.23, 6.0, 9.53], [-1.4, 3.98, 11.55], [-2.86, 5.95, 11.53], [-2.77, 1.96, 11.59], [-1.41, 7.91, 11.55], [-5.62, 3.98, 13.54], [-2.81, 3.98, 13.54], [-4.23, 5.98, 13.54], [-4.23, 1.98, 13.54], [-1.4, 0.0, 15.52], [-2.81, 1.99, 15.53], [-2.81, 5.96, 15.53], [-1.4, 3.98, 15.54], [-5.62, 0.0, 17.52], [-2.81, 0.0, 17.52], [-4.23, 2.0, 17.52], [-4.23, 5.95, 17.52], [-1.4, 3.98, 19.49], [-2.81, 5.96, 19.51], [-2.81, 1.99, 19.51], [-1.4, 0.0, 19.52], [-5.62, 3.98, 21.49], [-2.81, 3.98, 21.49], [-4.23, 5.98, 21.49], [-4.23, 1.98, 21.49], [-1.4, 0.0, 23.47], [-2.81, 1.99, 23.48], [-2.81, 5.96, 23.48], [-1.4, 3.98, 23.49], [-5.62, 0.0, 25.47], [-2.81, 0.0, 25.47], [-4.23, 2.0, 25.47], [-4.23, 5.95, 25.47], [-1.38, 4.08, 27.45], [-2.86, 5.98, 27.45], [-2.78, 2.08, 27.48], [-1.41, 0.02, 27.47], [-5.31, 3.76, 28.88], [-2.64, 4.18, 29.57], [-4.33, 5.9, 29.35], [-3.84, 2.0, 29.71], [-4.88, 3.51, 31.31], [-1.05, 5.1, 31.18], [-6.95, 0.24, 7.56], [-8.19, 2.12, 8.06], [-11.24, 0.03, 9.58], [-8.43, 7.94, 9.53], [-9.86, 2.06, 9.67], [-9.85, 6.0, 9.53], [-7.02, 3.98, 11.55], [-8.49, 5.95, 11.53], [-8.39, 1.96, 11.59], [-7.04, 7.91, 11.55], [0.0, 3.98, 13.54], [-8.43, 3.98, 13.54], [-9.85, 5.98, 13.54], [-9.85, 1.98, 13.54], [-7.02, 0.0, 15.52], [-8.43, 1.99, 15.53], [-8.43, 5.96, 15.53], [-7.02, 3.98, 15.54], [0.0, 0.0, 17.52], [-8.43, 0.0, 17.52], [-9.85, 2.0, 17.52], [-9.85, 5.95, 17.52], [-7.02, 3.98, 19.49], [-8.43, 5.96, 19.51], [-8.43, 1.99, 19.51], [-7.02, 0.0, 19.52], [0.0, 3.98, 21.49], [-8.43, 3.98, 21.49], [-9.85, 5.98, 21.49], [-9.85, 1.98, 21.49], [-7.02, 0.0, 23.47], [-8.43, 1.99, 23.48], [-8.43, 5.96, 23.48], [-7.02, 3.98, 23.49], [0.0, 0.0, 25.47], [-8.43, 0.0, 25.47], [-9.85, 2.0, 25.47], [-9.85, 5.95, 25.47], [-7.02, 3.82, 27.32], [-8.28, 5.88, 27.4], [-8.5, 1.93, 27.43], [-7.0, 7.94, 27.46], [-11.08, 4.26, 29.31], [-8.33, 3.8, 29.43], [-9.4, 6.01, 29.53], [-10.0, 2.1, 29.29], [-8.05, 5.57, 31.44], [-7.25, 3.33, 31.62], [-4.98, 2.55, 52.23], [-3.91, 0.08, 52.92], [-4.69, 6.93, 50.68], [-3.65, 4.41, 50.65], [-4.7, 2.93, 48.46], [-3.81, 0.22, 48.46], [-4.69, 6.91, 46.28], [-3.65, 4.41, 46.28], [-4.7, 2.93, 44.11], [-3.81, 0.22, 44.11], [-4.69, 6.91, 41.93], [-3.65, 4.41, 41.93], [-4.7, 2.93, 39.75], [-3.81, 0.22, 39.75], [-4.69, 6.9, 37.61], [-3.64, 4.41, 37.59], [-4.83, 2.85, 35.53], [-3.71, 0.24, 35.47], [-4.93, 6.6, 33.82], [-3.76, 4.32, 33.4], [-8.73, 5.2, 52.23], [-7.66, 2.73, 52.92], [-8.44, 1.62, 50.68], [-7.4, 7.06, 50.65], [-8.45, 5.58, 48.46], [-7.56, 2.87, 48.46], [-8.44, 1.61, 46.28], [-7.4, 7.06, 46.28], [-8.45, 5.58, 44.11], [-7.56, 2.87, 44.11], [-8.44, 1.61, 41.93], [-7.4, 7.06, 41.93], [-8.45, 5.58, 39.75], [-7.56, 2.87, 39.75], [-8.5, 1.59, 37.63], [-7.41, 7.06, 37.56], [-8.48, 5.66, 35.33], [-7.63, 2.93, 35.51], [-8.57, 1.78, 33.33], [-7.38, 7.23, 33.17], [-1.23, 7.85, 52.23], [-0.16, 5.38, 52.92], [-0.94, 4.27, 50.68], [-11.15, 1.76, 50.65], [-0.95, 0.28, 48.46], [-0.06, 5.52, 48.46], [-0.94, 4.26, 46.28], [-11.15, 1.76, 46.28], [-0.95, 0.28, 44.11], [-0.06, 5.52, 44.11], [-0.94, 4.26, 41.93], [-11.15, 1.76, 41.93], [-0.95, 0.28, 39.75], [-0.06, 5.52, 39.75], [-0.92, 4.25, 37.57], [-11.19, 1.72, 37.54], [-0.81, 0.28, 35.22], [-0.08, 5.47, 35.34], [-0.96, 3.94, 33.35], [-11.15, 1.57, 32.91]], "relaxed_positions_A": [[-1.33, 0.24, 7.56], [-2.57, 2.12, 8.06], [-5.62, 0.03, 9.58], [-2.81, 7.94, 9.53], [-4.24, 2.06, 9.67], [-4.23, 6.0, 9.53], [-1.4, 3.98, 11.55], [-2.86, 5.95, 11.53], [-2.77, 1.96, 11.59], [-1.41, 7.91, 11.55], [-5.62, 3.98, 13.54], [-2.81, 3.98, 13.54], [-4.23, 5.98, 13.54], [-4.23, 1.98, 13.54], [-1.4, 0.0, 15.52], [-2.81, 1.99, 15.53], [-2.81, 5.96, 15.53], [-1.4, 3.98, 15.54], [-5.62, 0.0, 17.52], [-2.81, 0.0, 17.52], [-4.23, 2.0, 17.52], [-4.23, 5.95, 17.52], [-1.4, 3.98, 19.49], [-2.81, 5.96, 19.51], [-2.81, 1.99, 19.51], [-1.4, 0.0, 19.52], [-5.62, 3.98, 21.49], [-2.81, 3.98, 21.49], [-4.23, 5.98, 21.49], [-4.23, 1.98, 21.49], [-1.4, 0.0, 23.47], [-2.81, 1.99, 23.48], [-2.81, 5.96, 23.48], [-1.4, 3.98, 23.49], [-5.62, 0.0, 25.47], [-2.81, 0.0, 25.47], [-4.23, 2.0, 25.47], [-4.23, 5.95, 25.47], [-1.38, 4.08, 27.45], [-2.86, 5.96, 27.45], [-2.74, 2.08, 27.46], [-1.41, 0.03, 27.47], [-5.31, 3.81, 28.88], [-2.63, 4.2, 29.59], [-4.32, 5.94, 29.35], [-3.87, 2.03, 29.65], [-4.88, 3.51, 31.31], [-1.04, 5.11, 31.21], [-6.95, 0.24, 7.56], [-8.19, 2.12, 8.06], [-11.24, 0.03, 9.58], [-8.43, 7.94, 9.53], [-9.86, 2.06, 9.67], [-9.85, 6.0, 9.53], [-7.02, 3.98, 11.55], [-8.49, 5.95, 11.53], [-8.39, 1.96, 11.59], [-7.04, 7.91, 11.55], [0.0, 3.98, 13.54], [-8.43, 3.98, 13.54], [-9.85, 5.98, 13.54], [-9.85, 1.98, 13.54], [-7.02, 0.0, 15.52], [-8.43, 1.99, 15.53], [-8.43, 5.96, 15.53], [-7.02, 3.98, 15.54], [0.0, 0.0, 17.52], [-8.43, 0.0, 17.52], [-9.85, 2.0, 17.52], [-9.85, 5.95, 17.52], [-7.02, 3.98, 19.49], [-8.43, 5.96, 19.51], [-8.43, 1.99, 19.51], [-7.02, 0.0, 19.52], [0.0, 3.98, 21.49], [-8.43, 3.98, 21.49], [-9.85, 5.98, 21.49], [-9.85, 1.98, 21.49], [-7.02, 0.0, 23.47], [-8.43, 1.99, 23.48], [-8.43, 5.96, 23.48], [-7.02, 3.98, 23.49], [0.0, 0.0, 25.47], [-8.43, 0.0, 25.47], [-9.85, 2.0, 25.47], [-9.85, 5.95, 25.47], [-7.01, 3.81, 27.31], [-8.26, 5.88, 27.39], [-8.51, 1.92, 27.44], [-7.0, 7.94, 27.46], [-11.07, 4.24, 29.34], [-8.31, 3.79, 29.43], [-9.39, 6.0, 29.52], [-9.98, 2.08, 29.33], [-8.06, 5.59, 31.44], [-7.25, 3.38, 31.64], [-4.99, 2.54, 52.24], [-3.92, 0.07, 52.93], [-4.7, 6.92, 50.69], [-3.67, 4.41, 50.66], [-4.71, 2.92, 48.47], [-3.82, 0.21, 48.47], [-4.7, 6.91, 46.29], [-3.66, 4.4, 46.29], [-4.71, 2.92, 44.12], [-3.82, 0.21, 44.12], [-4.7, 6.91, 41.94], [-3.66, 4.4, 41.94], [-4.71, 2.92, 39.76], [-3.82, 0.21, 39.76], [-4.69, 6.89, 37.61], [-3.65, 4.39, 37.6], [-4.85, 2.85, 35.53], [-3.73, 0.25, 35.48], [-4.96, 6.61, 33.84], [-3.79, 4.33, 33.4], [-8.74, 5.19, 52.24], [-7.67, 2.72, 52.93], [-8.45, 1.62, 50.69], [-7.42, 7.06, 50.66], [-8.46, 5.57, 48.47], [-7.57, 2.86, 48.47], [-8.45, 1.61, 46.29], [-7.41, 7.05, 46.29], [-8.46, 5.57, 44.12], [-7.57, 2.86, 44.12], [-8.45, 1.61, 41.94], [-7.41, 7.05, 41.94], [-8.46, 5.57, 39.76], [-7.57, 2.86, 39.76], [-8.52, 1.59, 37.63], [-7.42, 7.06, 37.57], [-8.49, 5.68, 35.33], [-7.65, 2.94, 35.52], [-8.6, 1.79, 33.35], [-7.41, 7.24, 33.17], [-1.24, 7.84, 52.24], [-0.17, 5.37, 52.93], [-0.95, 4.27, 50.69], [-11.16, 1.76, 50.66], [-0.97, 0.27, 48.47], [-0.07, 5.51, 48.47], [-0.96, 4.26, 46.29], [-11.16, 1.75, 46.29], [-0.97, 0.27, 44.12], [-0.07, 5.51, 44.12], [-0.96, 4.26, 41.94], [-11.16, 1.75, 41.94], [-0.97, 0.27, 39.76], [-0.07, 5.51, 39.76], [-0.93, 4.25, 37.57], [-11.2, 1.71, 37.54], [-0.81, 0.28, 35.22], [-0.08, 5.46, 35.35], [-0.99, 3.93, 33.35], [-11.17, 1.57, 32.9]], "largest_force_eV_per_A": 0.038}, "notes_on_the_results": {"warnings": ["Cu₃NbSe₄'s bare levels, and so the dipole, are those of its partly filled plane, and may be far from a real surface's. So may the line-up, where the crystals hardly bond.", "The joined cell has rearranged, moving an atom of Cu in Cu₃NbSe₄ by 3.2 Å, and another search could end elsewhere.", "Alone, the slab of Cu₃NbSe₄ has rearranged, moving an atom of Cu by 3.8 Å. Its bare levels are that slab's, and the work is measured against it."]}, "run_times": ["structure search with the learned potential PET-MAD and D3 (156 atoms): 239 s on 16 vCPUs (AMD EPYC).", "r²SCAN+rVV10 potentials and edges of a bulk crystal in our DFT code, 2 runs (4 to 8 atoms): 5 to 6 s each on 16 vCPUs (AMD EPYC).", "HSE06 band edges of a bulk crystal in our DFT code, 2 runs (4 to 8 atoms): 8 to 23 s each on 16 vCPUs (AMD EPYC).", "r²SCAN+rVV10 relaxation of a slab in our DFT code, 5 runs (60 to 156 atoms): 59 to 564 s each on 16 vCPUs (Intel Xeon).", "r²SCAN+rVV10 single point of a slab in our DFT code, 5 runs (60 to 156 atoms): 71 to 605 s each on 16 vCPUs (AMD EPYC, Intel Xeon)."]}